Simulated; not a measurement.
{"material": "R-3 MgPdF₆(01-12) on R-3m CaCN₂(01-12)", "family": "junctions of semiconductors and insulators", "design": {"substrate": "CaCN2", "film": "MgPdF6", "fit": 1}, "method": "One abrupt interface between two stoichiometric slabs in vacuum, at 0 K, with the film strained to the substrate. Indices are on the axes of each space group's standard setting. Each crystal was relaxed beforehand in r²SCAN+rVV10 in VASP. The learned potential PET-MAD ranked its faces and endings, and with D3 chose the arrangement, and but for magnetic metals and some other magnets set the film's thinning and inner displacements and each slab's far face, which DFT holds as they are. r²SCAN+rVV10 in our DFT code (PAW, 480 eV, dipole correction) relaxed up to 6 Å on each side of the interface, and the same atoms of each slab alone, for up to three pairs of endings. The values are those of the pair with the highest work of separation less the cost of its two cuts, which is the potential's less what the bare slabs gain in DFT. Band edges are those of the unstrained bulk crystals in HSE06, plus any spin–orbit shift from r²SCAN in VASP, lined up by the atoms' potentials in each slab's middle, and followed to the interface along any field there.", "check_against_measurements": {"summary": "The valence offsets were compared with published measurements on 103 pairs, whatever face was measured, and the conduction offsets on 40, many of them derived from measured gaps. They were 0.91 and 0.93 eV off (root mean square). Half of the valence offsets were within 0.38 eV, but 19 missed by over 1 eV, and the worst by 3.9 eV. Sorted afterwards, those with a face that is said to be made neutral by a partly filled plane, or with a warning of a field, did no better than predicting no change, and those with a gap of over 6 eV were about 1.2 eV off. The work and the dipole are unchecked. About a fifth of the library was added after this comparison: most of its magnets, ordered alloys and semimetals, every crystal of over 24 atoms, and those with Pr, Nd or a noble gas.", "properties": {"valence offset": {"bar": "missed, with a mean error in a change of 0.92 eV, against a bar of 0.35 and 1.76 for predicting no change", "least_change_taken_as_resolved": "0.95 eV"}, "conduction offset": {"bar": "missed, with a mean error in a change of 0.70 eV, against a bar of 0.35 and 1.42 for predicting no change", "least_change_taken_as_resolved": "0.95 eV"}}}, "known_limit": "Our DFT code often warns that a k-mesh, which is shifted off Γ, lacks the crystal's symmetry. For 107 bulk crystals with that warning, the HSE06 gaps were within 0.1 eV of VASP's. Its effect on the slabs is untested.", "warnings": ["Nothing tests how far the two crystals would react in time, or whether this interface could be grown. Other faces, endings or oxygen contents can give very different values."], "caution": "Some of these results are doubtful; see the notes after them.", "substrate": {"formula": "CaCN2", "space_group": "R-3m", "lattice_lengths_A": [3.667, 3.667, 14.834], "face": "(01-12)", "cells_in_the_ending": 1, "outer_planes_before_relaxing": "N, CaC at 0.5 Å, N at 1.0 Å, N at 2.9 Å", "on_the_relaxed_bare_face": "each element's outermost atom lies at a depth of 0.0 Å for N, 0.4 Å for C and 0.4 Å for Ca", "hse06_gap_eV": 4.85, "r2scan_rvv10_gap_without_spin_orbit_coupling_eV": 3.92, "spin_orbit_coupling_included": false, "bare_ionisation_energy_eV": 5.4, "bare_electron_affinity_eV": 0.55}, "film": {"formula": "MgPdF6", "space_group": "R-3", "lattice_lengths_A": [4.859, 4.859, 13.521], "face": "(01-12)", "cells_in_the_ending": 1, "outer_planes_before_relaxing": "F, F₂ at 1.2 Å, MgPd at 1.8 Å, F₂ at 2.3 Å (the cut goes through a plane of F₂, and leaves it partly filled, with F)", "on_the_relaxed_bare_face": "each element's outermost atom lies at a depth of 0.0 Å for F, 1.7 Å for Pd and 1.9 Å for Mg", "note": "The lattice lengths are the unstrained crystal's, and the bare levels the strained film's.", "hse06_gap_eV": 4.24, "r2scan_rvv10_gap_without_spin_orbit_coupling_eV": 2.47, "spin_orbit_coupling_included": true, "bare_ionisation_energy_eV": 10.99, "bare_electron_affinity_eV": 6.75}, "fit": "3 cells of MgPdF₆(01-12) on 4 of CaCN₂(01-12), with [01-1-1] along [01-1-1], in 78.9 Å² and 256 atoms; the film is strained by +1.3% and +0.6% in the plane and −0.2% along its normal", "values": {"valence_offset_eV": -2.97, "conduction_offset_eV": -3.58, "work_of_separation_J_per_m2": 0.76, "shortest_distance_across_A": 2.19, "interface_dipole_eV": 2.62, "alignment": "staggered (type II), with the lower conduction edge in MgPdF₆ and the higher valence edge in CaCN₂"}, "standard_errors": {}, "definitions": {"valence_offset_eV": "The film's valence edge less the substrate's.", "conduction_offset_eV": "The film's conduction edge less the substrate's.", "work_of_separation_J_per_m2": "The energy to part the interface into two relaxed slabs, with the film still strained.", "shortest_distance_across_A": "The shortest distance between an atom of the substrate and one of the film.", "interface_dipole_eV": "How far joining raises the film's levels against the substrate's, from where a common vacuum level puts them."}, "search": ["the learned potential PET-MAD, with D3's dispersion, relaxed 32 placings, and has a work of separation of 1.01 J/m² for this one", "CaCN₂ ends, before relaxing and in one cell of its face, in N, CaC at 0.5 Å, N at 1.0 Å, N at 2.9 Å", "MgPdF₆ ends, before relaxing and in one cell of its face, in F, F₂ at 1.2 Å, MgPd at 1.8 Å, F₂ at 2.3 Å (the cut goes through a plane of F₂, and leaves it partly filled, with F)"], "other_endings": [], "bonding": "shortest distance across 2.19 Å (F–Ca, the film's atom first); contacts within 1.17 times their covalent radii and 0.7 Å of both atoms' shortest: F–Ca 7.6 per nm² at 2.19–2.57 Å", "structure": {"cell_A": [[0.0, 5.379, 0.0], [-14.668, 0.0, 0.0], [0.0, 0.0, 56.0]], "symbols": "N Ca C N N Ca C N N Ca C N N Ca C N N Ca C N N Ca C N N Ca C N N Ca C N N Ca C N N Ca C N N Ca C N N Ca C N N Ca C N N Ca C N N Ca C N N Ca C N N Ca C N N Ca C N N Ca C N N Ca C N N Ca C N N Ca C N N Ca C N N Ca C N N Ca C N N Ca C N N Ca C N N Ca C N F F F Mg Pd F F F F F F Mg Pd F F F F F F Mg Pd F F F F F F Mg Pd F F F F F F Mg Pd F F F F F F Mg Pd F F F F F F Mg Pd F F F F F F Mg Pd F F F F F F Mg Pd F F F F F F Mg Pd F F F F F F Mg Pd F F F F F F Mg Pd F F F F F F Mg Pd F F F F F F Mg Pd F F F F F F Mg Pd F F F F F F Mg Pd F F F F F F Mg Pd F F F F F F Mg Pd F F F", "substrate_atoms": 112, "positions_from_the_learned_potential_A": [[-9.17, 1.68, 7.34], [-11.0, 3.15, 7.78], [-9.16, 0.52, 7.71], [-9.16, 4.72, 8.1], [-11.0, 2.97, 10.18], [-9.17, 4.52, 10.6], [-11.0, 1.83, 10.64], [-7.33, 0.7, 11.11], [-9.17, 4.2, 13.06], [-11.0, 0.38, 13.55], [-9.17, 3.07, 13.55], [-9.17, 1.94, 14.03], [-11.0, 0.07, 15.98], [-9.17, 1.63, 16.47], [-11.0, 4.32, 16.47], [-7.33, 3.19, 16.95], [-9.17, 1.32, 18.9], [-11.0, 2.88, 19.39], [-9.17, 0.19, 19.39], [-9.17, 4.44, 19.87], [-11.0, 2.54, 21.81], [-9.13, 4.11, 22.32], [-11.0, 1.4, 22.28], [-7.32, 0.29, 22.8], [-9.08, 3.74, 24.69], [-10.96, 5.32, 25.22], [-9.09, 2.57, 25.08], [-9.09, 1.41, 25.44], [-5.5, 1.68, 7.34], [-7.33, 3.15, 7.78], [-5.5, 0.52, 7.71], [-5.5, 4.72, 8.1], [-7.33, 2.97, 10.18], [-5.5, 4.52, 10.6], [-7.33, 1.83, 10.64], [-3.67, 0.7, 11.11], [-5.5, 4.2, 13.06], [-7.33, 0.38, 13.55], [-5.5, 3.07, 13.55], [-5.5, 1.94, 14.03], [-7.33, 0.07, 15.98], [-5.5, 1.63, 16.47], [-7.33, 4.32, 16.47], [-3.67, 3.19, 16.95], [-5.5, 1.32, 18.9], [-7.33, 2.88, 19.39], [-5.5, 0.19, 19.39], [-5.5, 4.44, 19.87], [-7.32, 2.53, 21.8], [-5.49, 4.14, 22.33], [-7.32, 1.41, 22.31], [-3.65, 0.33, 22.89], [-5.5, 3.73, 24.65], [-7.3, 5.21, 25.52], [-5.54, 2.58, 25.11], [-5.58, 1.46, 25.56], [-1.83, 1.68, 7.34], [-3.66, 3.15, 7.78], [-1.83, 0.52, 7.71], [-1.83, 4.72, 8.1], [-3.67, 2.97, 10.18], [-1.83, 4.52, 10.6], [-3.67, 1.83, 10.64], [-14.67, 0.7, 11.11], [-1.83, 4.2, 13.06], [-3.67, 0.38, 13.55], [-1.83, 3.07, 13.55], [-1.83, 1.94, 14.03], [-3.67, 0.07, 15.98], [-1.83, 1.63, 16.47], [-3.67, 4.32, 16.47], [-0.0, 3.19, 16.95], [-1.83, 1.32, 18.9], [-3.67, 2.88, 19.39], [-1.83, 0.19, 19.39], [-1.83, 4.44, 19.87], [-3.67, 2.53, 21.81], [-1.86, 4.1, 22.39], [-3.66, 1.43, 22.36], [-0.02, 0.3, 22.81], [-1.91, 3.79, 24.81], [-3.72, 5.31, 25.52], [-1.89, 2.65, 25.3], [-1.88, 1.53, 25.77], [-12.83, 1.68, 7.34], [-14.66, 3.15, 7.78], [-12.83, 0.52, 7.71], [-12.83, 4.72, 8.1], [-0.0, 2.97, 10.18], [-12.83, 4.52, 10.6], [-14.67, 1.83, 10.64], [-11.0, 0.7, 11.11], [-12.83, 4.2, 13.06], [0.0, 0.38, 13.55], [-12.83, 3.07, 13.55], [-12.83, 1.94, 14.03], [-14.67, 0.07, 15.98], [-12.83, 1.63, 16.47], [0.0, 4.32, 16.47], [-11.0, 3.19, 16.95], [-12.83, 1.32, 18.9], [0.0, 2.88, 19.39], [-12.83, 0.19, 19.39], [-12.83, 4.44, 19.87], [-0.02, 2.54, 21.81], [-12.85, 4.1, 22.34], [-0.02, 1.42, 22.31], [-11.0, 0.27, 22.75], [-12.85, 3.83, 24.78], [-14.66, 0.04, 25.28], [-12.8, 2.66, 25.17], [-12.75, 1.51, 25.54], [-1.64, 4.58, 48.66], [-13.63, 3.73, 47.44], [-12.99, 1.02, 47.46], [-14.45, 2.11, 46.72], [-12.09, 4.77, 46.93], [-1.44, 3.12, 46.43], [-0.78, 0.44, 46.45], [-12.78, 4.97, 45.11], [-13.73, 2.27, 44.95], [-1.38, 1.49, 43.79], [-0.68, 4.12, 43.78], [-12.07, 5.17, 43.26], [-14.51, 2.48, 43.22], [-13.7, 0.82, 42.71], [-12.97, 3.49, 42.69], [-0.58, 2.71, 41.48], [-1.54, 0.01, 41.42], [-13.6, 4.61, 40.2], [-12.88, 1.89, 40.19], [-14.5, 2.92, 39.66], [-12.06, 0.23, 39.66], [-1.47, 3.95, 39.14], [-0.75, 1.24, 39.12], [-12.8, 0.45, 37.91], [-13.76, 3.13, 37.85], [-1.38, 2.35, 36.64], [-0.65, 5.01, 36.63], [-12.06, 0.67, 36.1], [-14.51, 3.36, 36.1], [-13.7, 1.7, 35.58], [-12.97, 4.36, 35.56], [-0.58, 3.58, 34.35], [-1.54, 0.88, 34.29], [-13.6, 0.1, 33.08], [-12.88, 2.76, 33.06], [-14.5, 3.79, 32.56], [-12.06, 1.11, 32.55], [-1.42, 4.85, 31.97], [-0.74, 2.12, 31.96], [-12.87, 1.33, 30.82], [-13.72, 4.04, 30.67], [-1.32, 3.19, 29.38], [-0.68, 0.5, 29.32], [-12.08, 1.53, 29.13], [-14.44, 4.23, 28.91], [-13.52, 2.61, 28.35], [-12.93, 5.31, 28.31], [-0.51, 4.34, 27.15], [-6.53, 4.58, 48.66], [-3.85, 3.73, 47.44], [-3.21, 1.02, 47.46], [-4.67, 2.11, 46.72], [-2.31, 4.77, 46.93], [-6.33, 3.12, 46.43], [-5.67, 0.44, 46.45], [-3.01, 4.97, 45.11], [-3.95, 2.27, 44.95], [-6.27, 1.49, 43.79], [-5.57, 4.12, 43.78], [-2.3, 5.17, 43.26], [-4.73, 2.48, 43.22], [-3.92, 0.82, 42.71], [-3.19, 3.49, 42.69], [-5.47, 2.71, 41.48], [-6.43, 0.01, 41.42], [-3.82, 4.61, 40.2], [-3.1, 1.89, 40.19], [-4.73, 2.92, 39.66], [-2.28, 0.23, 39.66], [-6.36, 3.95, 39.14], [-5.63, 1.24, 39.12], [-3.03, 0.45, 37.91], [-3.99, 3.13, 37.85], [-6.27, 2.35, 36.64], [-5.54, 5.01, 36.63], [-2.28, 0.67, 36.1], [-4.73, 3.36, 36.1], [-3.92, 1.7, 35.58], [-3.19, 4.36, 35.56], [-5.47, 3.58, 34.35], [-6.43, 0.88, 34.29], [-3.82, 0.1, 33.08], [-3.1, 2.76, 33.06], [-4.72, 3.79, 32.55], [-2.28, 1.1, 32.54], [-6.31, 4.85, 31.97], [-5.64, 2.13, 31.95], [-3.05, 1.32, 30.77], [-3.96, 4.03, 30.63], [-6.22, 3.21, 29.36], [-5.56, 0.54, 29.36], [-2.31, 1.54, 29.04], [-4.69, 4.26, 28.87], [-3.76, 2.66, 28.24], [-3.2, 5.36, 28.15], [-5.4, 4.48, 27.09], [-11.42, 4.58, 48.66], [-8.74, 3.73, 47.44], [-8.1, 1.02, 47.46], [-9.56, 2.11, 46.72], [-7.2, 4.77, 46.93], [-11.22, 3.12, 46.43], [-10.56, 0.44, 46.45], [-7.9, 4.97, 45.11], [-8.84, 2.27, 44.95], [-11.16, 1.49, 43.79], [-10.46, 4.12, 43.78], [-7.19, 5.17, 43.26], [-9.62, 2.48, 43.22], [-8.81, 0.82, 42.71], [-8.08, 3.49, 42.69], [-10.36, 2.71, 41.48], [-11.32, 0.01, 41.42], [-8.71, 4.61, 40.2], [-7.99, 1.89, 40.19], [-9.61, 2.92, 39.66], [-7.17, 0.23, 39.66], [-11.25, 3.95, 39.14], [-10.52, 1.24, 39.12], [-7.91, 0.45, 37.91], [-8.87, 3.13, 37.85], [-11.16, 2.35, 36.64], [-10.43, 5.01, 36.63], [-7.17, 0.67, 36.1], [-9.62, 3.36, 36.1], [-8.81, 1.7, 35.58], [-8.08, 4.36, 35.56], [-10.36, 3.58, 34.35], [-11.32, 0.88, 34.29], [-8.71, 0.1, 33.08], [-7.99, 2.76, 33.06], [-9.61, 3.79, 32.55], [-7.17, 1.1, 32.55], [-11.19, 4.86, 31.97], [-10.53, 2.12, 31.95], [-7.99, 1.32, 30.81], [-8.79, 4.05, 30.62], [-11.06, 3.19, 29.39], [-10.41, 0.53, 29.31], [-7.21, 1.54, 29.14], [-9.54, 4.25, 28.86], [-8.61, 2.64, 28.27], [-8.01, 5.34, 28.16], [-10.36, 4.37, 27.14]], "relaxed_positions_A": [[-9.17, 1.68, 7.34], [-11.0, 3.15, 7.78], [-9.16, 0.52, 7.71], [-9.16, 4.72, 8.1], [-11.0, 2.97, 10.18], [-9.17, 4.52, 10.6], [-11.0, 1.83, 10.64], [-7.33, 0.7, 11.11], [-9.17, 4.2, 13.06], [-11.0, 0.38, 13.55], [-9.17, 3.07, 13.55], [-9.17, 1.94, 14.03], [-11.0, 0.07, 15.98], [-9.17, 1.63, 16.47], [-11.0, 4.32, 16.47], [-7.33, 3.19, 16.95], [-9.17, 1.32, 18.9], [-11.0, 2.88, 19.39], [-9.17, 0.19, 19.39], [-9.17, 4.44, 19.87], [-11.0, 2.59, 21.81], [-9.15, 4.17, 22.27], [-11.01, 1.44, 22.26], [-7.32, 0.33, 22.78], [-9.08, 3.75, 24.59], [-10.97, 5.36, 25.13], [-9.08, 2.57, 24.94], [-9.08, 1.4, 25.28], [-5.5, 1.68, 7.34], [-7.33, 3.15, 7.78], [-5.5, 0.52, 7.71], [-5.5, 4.72, 8.1], [-7.33, 2.97, 10.18], [-5.5, 4.52, 10.6], [-7.33, 1.83, 10.64], [-3.67, 0.7, 11.11], [-5.5, 4.2, 13.06], [-7.33, 0.38, 13.55], [-5.5, 3.07, 13.55], [-5.5, 1.94, 14.03], [-7.33, 0.07, 15.98], [-5.5, 1.63, 16.47], [-7.33, 4.32, 16.47], [-3.67, 3.19, 16.95], [-5.5, 1.32, 18.9], [-7.33, 2.88, 19.39], [-5.5, 0.19, 19.39], [-5.5, 4.44, 19.87], [-7.31, 2.59, 21.82], [-5.48, 4.19, 22.29], [-7.32, 1.46, 22.31], [-3.63, 0.34, 22.9], [-5.52, 3.72, 24.59], [-7.32, 5.18, 25.51], [-5.55, 2.57, 25.02], [-5.58, 1.44, 25.47], [-1.83, 1.68, 7.34], [-3.66, 3.15, 7.78], [-1.83, 0.52, 7.71], [-1.83, 4.72, 8.1], [-3.67, 2.97, 10.18], [-1.83, 4.52, 10.6], [-3.67, 1.83, 10.64], [-14.67, 0.7, 11.11], [-1.83, 4.2, 13.06], [-3.67, 0.38, 13.55], [-1.83, 3.07, 13.55], [-1.83, 1.94, 14.03], [-3.67, 0.07, 15.98], [-1.83, 1.63, 16.47], [-3.67, 4.32, 16.47], [0.0, 3.19, 16.95], [-1.83, 1.32, 18.9], [-3.67, 2.88, 19.39], [-1.83, 0.19, 19.39], [-1.83, 4.44, 19.87], [-3.68, 2.55, 21.83], [-1.86, 4.12, 22.36], [-3.65, 1.45, 22.36], [-0.03, 0.31, 22.81], [-1.89, 3.74, 24.78], [-3.7, 5.32, 25.44], [-1.88, 2.64, 25.35], [-1.87, 1.55, 25.91], [-12.83, 1.68, 7.34], [-14.66, 3.15, 7.78], [-12.83, 0.52, 7.71], [-12.83, 4.72, 8.1], [-0.0, 2.97, 10.18], [-12.83, 4.52, 10.6], [-14.67, 1.83, 10.64], [-11.0, 0.7, 11.11], [-12.83, 4.2, 13.06], [0.0, 0.38, 13.55], [-12.83, 3.07, 13.55], [-12.83, 1.94, 14.03], [-14.67, 0.07, 15.98], [-12.83, 1.63, 16.47], [0.0, 4.32, 16.47], [-11.0, 3.19, 16.95], [-12.83, 1.32, 18.9], [0.0, 2.88, 19.39], [-12.83, 0.19, 19.39], [-12.83, 4.44, 19.87], [-0.02, 2.56, 21.82], [-12.86, 4.13, 22.31], [-0.03, 1.44, 22.32], [-11.03, 0.3, 22.69], [-12.86, 3.85, 24.73], [-14.63, 0.1, 25.26], [-12.78, 2.7, 25.15], [-12.71, 1.55, 25.56], [-1.61, 4.56, 48.44], [-13.6, 3.71, 47.22], [-12.95, 1.0, 47.24], [-14.42, 2.09, 46.5], [-12.06, 4.75, 46.72], [-1.41, 3.11, 46.21], [-0.75, 0.42, 46.23], [-12.75, 4.96, 44.89], [-13.69, 2.25, 44.74], [-1.34, 1.47, 43.58], [-0.65, 4.1, 43.56], [-12.04, 5.16, 43.05], [-14.47, 2.47, 43.0], [-13.66, 0.81, 42.49], [-12.93, 3.47, 42.47], [-0.55, 2.69, 41.26], [-1.51, -0.01, 41.2], [-13.57, 4.59, 39.99], [-12.84, 1.87, 39.97], [-14.47, 2.91, 39.45], [-12.03, 0.22, 39.45], [-1.44, 3.93, 38.93], [-0.71, 1.22, 38.9], [-12.77, 0.44, 37.69], [-13.73, 3.12, 37.63], [-1.35, 2.34, 36.42], [-0.62, 5.0, 36.41], [-12.03, 0.65, 35.88], [-14.47, 3.34, 35.88], [-13.66, 1.68, 35.36], [-12.93, 4.35, 35.34], [-0.55, 3.56, 34.13], [-1.51, 0.86, 34.07], [-13.57, 0.09, 32.86], [-12.84, 2.74, 32.84], [-14.46, 3.78, 32.31], [-12.03, 1.09, 32.33], [-1.41, 4.83, 31.78], [-0.7, 2.08, 31.78], [-12.83, 1.29, 30.61], [-13.7, 4.01, 30.5], [-1.34, 3.16, 29.27], [-0.68, 0.48, 29.18], [-12.1, 1.5, 28.85], [-14.47, 4.19, 28.74], [-13.61, 2.56, 28.15], [-12.98, 5.26, 28.08], [-0.6, 4.29, 27.02], [-6.5, 4.56, 48.44], [-3.82, 3.71, 47.22], [-3.17, 1.0, 47.24], [-4.64, 2.09, 46.5], [-2.28, 4.75, 46.72], [-6.3, 3.11, 46.21], [-5.64, 0.42, 46.23], [-2.97, 4.96, 44.89], [-3.91, 2.25, 44.74], [-6.23, 1.47, 43.58], [-5.53, 4.1, 43.56], [-2.26, 5.16, 43.05], [-4.7, 2.47, 43.0], [-3.88, 0.81, 42.49], [-3.16, 3.47, 42.47], [-5.44, 2.69, 41.26], [-6.4, -0.01, 41.2], [-3.79, 4.59, 39.99], [-3.06, 1.87, 39.97], [-4.69, 2.91, 39.45], [-2.25, 0.22, 39.45], [-6.33, 3.93, 38.93], [-5.6, 1.22, 38.9], [-2.99, 0.44, 37.69], [-3.95, 3.12, 37.63], [-6.23, 2.34, 36.42], [-5.51, 5.0, 36.41], [-2.25, 0.65, 35.88], [-4.69, 3.34, 35.88], [-3.88, 1.68, 35.36], [-3.16, 4.35, 35.34], [-5.44, 3.56, 34.13], [-6.4, 0.86, 34.07], [-3.79, 0.09, 32.86], [-3.06, 2.74, 32.84], [-4.68, 3.78, 32.3], [-2.25, 1.09, 32.31], [-6.3, 4.83, 31.79], [-5.6, 2.08, 31.77], [-2.98, 1.29, 30.54], [-3.92, 4.0, 30.5], [-6.21, 3.17, 29.22], [-5.54, 0.52, 29.21], [-2.27, 1.53, 28.71], [-4.68, 4.23, 28.7], [-3.77, 2.63, 28.07], [-3.19, 5.31, 27.96], [-5.37, 4.41, 26.9], [-11.39, 4.56, 48.44], [-8.71, 3.71, 47.22], [-8.06, 1.0, 47.24], [-9.53, 2.09, 46.5], [-7.17, 4.75, 46.72], [-11.19, 3.11, 46.21], [-10.52, 0.42, 46.23], [-7.86, 4.96, 44.89], [-8.8, 2.25, 44.74], [-11.12, 1.47, 43.58], [-10.42, 4.1, 43.56], [-7.15, 5.16, 43.05], [-9.59, 2.47, 43.0], [-8.77, 0.81, 42.49], [-8.05, 3.47, 42.47], [-10.33, 2.69, 41.26], [-11.29, -0.01, 41.2], [-8.68, 4.59, 39.99], [-7.95, 1.87, 39.97], [-9.58, 2.91, 39.45], [-7.14, 0.22, 39.45], [-11.22, 3.93, 38.93], [-10.49, 1.22, 38.9], [-7.88, 0.44, 37.69], [-8.84, 3.12, 37.63], [-11.12, 2.34, 36.42], [-10.4, 5.0, 36.41], [-7.14, 0.65, 35.88], [-9.58, 3.34, 35.88], [-8.77, 1.68, 35.36], [-8.05, 4.35, 35.34], [-10.33, 3.56, 34.13], [-11.29, 0.86, 34.07], [-8.68, 0.09, 32.86], [-7.95, 2.74, 32.84], [-9.57, 3.78, 32.27], [-7.14, 1.09, 32.33], [-11.19, 4.84, 31.78], [-10.49, 2.08, 31.78], [-7.94, 1.3, 30.6], [-8.8, 4.03, 30.46], [-11.15, 3.13, 29.22], [-10.45, 0.52, 29.12], [-7.18, 1.51, 28.86], [-9.54, 4.22, 28.67], [-8.57, 2.61, 28.08], [-7.9, 5.37, 27.85], [-10.34, 4.32, 26.95]], "largest_force_eV_per_A": 0.089}, "notes_on_the_results": {"warnings": ["MgPdF₆'s bare levels, and so the dipole, are those of its partly filled plane, and may be far from a real surface's. So may the line-up, where the crystals hardly bond.", "The joined cell has next to no gap in r²SCAN, so the offsets depend on how the states there are filled."]}, "run_times": ["structure search with the learned potential PET-MAD and D3 (256 atoms): 678 s on 16 vCPUs (AMD EPYC).", "r²SCAN+rVV10 potentials and edges of a bulk crystal in our DFT code, 2 runs (4 to 8 atoms): 5 to 14 s each on 16 vCPUs (AMD EPYC, Intel Xeon).", "HSE06 band edges of a bulk crystal in our DFT code, 2 runs (4 to 8 atoms): 8 to 21 s each on 16 vCPUs (Intel Xeon).", "r²SCAN+rVV10 relaxation of a slab in our DFT code, 4 runs (112 to 256 atoms): 142 to 4,088 s each on 16 vCPUs (Intel Xeon).", "r²SCAN+rVV10 single point of a slab in our DFT code, 3 runs (112 to 256 atoms): 65 to 942 s each on 16 vCPUs (Intel Xeon)."]}